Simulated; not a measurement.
{"series": "Single impacts of an atom at 5 eV on Si(100)-(2×1), with one F on each dimer atom, along the normal, aimed at point 1 of an evenly scattered sequence", "what_changes": "the projectile", "about": "These values are gathered from the members' own records, and the series may have further members that aren't given here. A pair of members is compared in the methods that have both. The methods disagree on it if two put it in opposite orders, each by more than any stated margin, and it's otherwise too close to tell if one is within that margin. Signs are counted likewise. A percentage is null where the mean size is within the margin. Agreement between methods doesn't show that they're right.", "quantities": [{"quantity": "the share of its energy that the projectile takes away, in %", "methods_and_checks": ["Each value is from one trajectory of a neutral atom into a slab at rest, by Born–Oppenheimer dynamics in VASP in the functional that is named. It hasn't been checked against measurements. The periodic cells are small, which can change what leaves and the damage. Such cells were tested against much larger ones with Ar, on a learned potential. Where either cell lost an atom off its top, both lost as many in about 70%. The counts of broken bonds differed by 28% of their mean. Bonds are judged by distance."], "members": [{"member": "H", "note": "In r²SCAN: The H is reflected, and keeps 4.03 eV (80.6% of its energy). Nothing else leaves within 108 fs. No bond is left broken or new.", "r²SCAN": 80.6}, {"member": "F", "note": "In r²SCAN: The F stays, and once relaxed lies 3.0 Å beneath the host's top, bonded to 2 Si (1.76 to 1.78 Å). Nothing leaves within 280 fs. Once relaxed, atoms of the slab that have moved by over 1 Å: none. The furthest move is 0.62 Å. Bonds between its remaining atoms that are broken: 1 Si–Si. New ones: none. Its own record lists a doubt.", "r²SCAN": 0.0}, {"member": "Cl", "note": "In r²SCAN: The Cl stays, and once relaxed lies 1.7 Å above the host's top, bonded to 1 Si (2.03 Å). Nothing leaves within 314 fs. Once relaxed, atoms of the slab that have moved by over 1 Å: 1 F (it began 1.5 Å above the host's top). The furthest move is 1.99 Å. Bonds between its remaining atoms that are broken: 1 Si–Si. New ones: 1 Si–F (1.80 Å). Its own record lists a doubt.", "r²SCAN": 0.0}]}, {"quantity": "the projectile's greatest depth beneath the host's highest atom, in Å", "methods_and_checks": ["Each value is from one trajectory of a neutral atom into a slab at rest, by Born–Oppenheimer dynamics in VASP in the functional that is named. It hasn't been checked against measurements."], "members": [{"member": "H", "r²SCAN": 2.87}, {"member": "F", "note": "Its own record lists a doubt.", "r²SCAN": 3.86}, {"member": "Cl", "note": "Its own record lists a doubt.", "r²SCAN": 1.27}]}, {"quantity": "the greatest kinetic energy of any of the slab's atoms, in eV", "methods_and_checks": ["Each value is from one trajectory of a neutral atom into a slab at rest, by Born–Oppenheimer dynamics in VASP in the functional that is named. It hasn't been checked against measurements."], "members": [{"member": "H", "r²SCAN": 0.73}, {"member": "F", "note": "Its own record lists a doubt.", "r²SCAN": 1.83}, {"member": "Cl", "note": "Its own record lists a doubt.", "r²SCAN": 0.55}]}, {"quantity": "the potential energy at the step with the greatest force on the projectile, in eV", "methods_and_checks": ["Single points in VASP on structures from one r²SCAN trajectory for each member, counted from the slab at rest and the projectile far away. All the methods share those structures, and what an impact leaves is partly chance, so their agreement doesn't make a jump between members a trend. No such energy has been checked against a measurement."], "members": [{"member": "H", "r²SCAN": 4.34, "r²SCAN+rVV10": 4.31, "PBEsol": 4.11, "RPBE": 4.52}, {"member": "F", "note": "Its own record lists a doubt.", "r²SCAN": -0.01, "r²SCAN+rVV10": -0.12, "PBEsol": -0.87, "RPBE": 0.17}, {"member": "Cl", "note": "Its own record lists a doubt.", "r²SCAN": 2.36, "r²SCAN+rVV10": 2.14, "PBEsol": 1.33, "RPBE": 2.69}], "agreement": {"margin": 0.2, "all methods": {"on_each_member's_sign": {"agree": 2, "disagree": 0, "too_close_to_tell": 1}, "on_each_pair's_order": {"agree": 3, "disagree": 0}}, "r²SCAN+rVV10 against r²SCAN": {"on_each_member's_sign": {"agree": 2, "disagree": 0, "too_close_to_tell": 1}, "on_each_pair's_order": {"agree": 3, "disagree": 0}, "mean_difference": -0.12, "mean_absolute_difference_as_percent_of_the_mean_size": 5.4, "mean_absolute_difference_in_changes_between_members_as_percent_of_their_mean_size": 4.4}, "PBEsol against r²SCAN": {"on_each_member's_sign": {"agree": 2, "disagree": 0, "too_close_to_tell": 1}, "on_each_pair's_order": {"agree": 3, "disagree": 0}, "mean_difference": -0.707, "mean_absolute_difference_as_percent_of_the_mean_size": 31.6, "mean_absolute_difference_in_changes_between_members_as_percent_of_their_mean_size": 18.4}, "RPBE against r²SCAN": {"on_each_member's_sign": {"agree": 2, "disagree": 0, "too_close_to_tell": 1}, "on_each_pair's_order": {"agree": 3, "disagree": 0}, "mean_difference": 0.23, "mean_absolute_difference_as_percent_of_the_mean_size": 10.3, "mean_absolute_difference_in_changes_between_members_as_percent_of_their_mean_size": 3.4}}}]}